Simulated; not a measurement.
{"property": "how strain changes a point defect's energies", "host": "germanium", "formula": "Ge", "defect": "In on a site of Ge paired with an interstitial F", "symbol": "In_Ge–F_i", "method": "Plane-wave PAW DFT, in a supercell of 256 sites with one k-point away from Γ, Gaussian smearing of 0.01 eV and no symmetry, at 0 K and without vibrations, dispersion or spin–orbit coupling. Each charge starts from its own lowest site, structure and spin, which a search of many sites, rebonded shapes and random moves had found in r²SCAN and HSE06, without strain and with an older build. HSE06 relaxed the atoms to 0.005 eV/Å without strain, and to 0.01 at each strain of the series. DD-r²SCAN and r²SCAN each moved the atoms again, without strain. Each method has its own lattice and elastic constants, and its cutoff's middle is 510 eV in HSE06, 570 eV in DD-r²SCAN and 570 eV in r²SCAN. DD-r²SCAN is a dielectric-dependent global hybrid on r²SCAN, whose 5.8% of exact exchange is the inverse of r²SCAN's optical permittivity. Each relaxed cell was searched for lower electronic states. A strained one starts from the unstrained structure and magnetic order, so another form may come lower under strain. Dipoles come from the stress less the perfect supercell's, averaged over the defect's own symmetry. Charged formation energies have Kumagai and Oba's correction, with r²SCAN's static permittivity and its slope in the strain. Their dipoles take the band edge's own slope, in place of the program's estimated offset.", "known_error": "Against measurements, and as a share of their mean size, HSE06 missed the volumes of 12 dopants in Si, Ge, GaAs and diamond by 20% on average, the pressure shifts of 16 levels in Si, Ge, GaAs and InP by 19%, and the traceless dipoles of 6 defects in Si and diamond by 26%, with every clear sign right. Most of those levels' shifts are largely the band's own. No other host was checked, and so no oxide or nitride.", "definitions": "Strain and stress are positive in tension. The conventional cell's a lies along x and its b in the plane of x and y, and tensors are listed as xx, yy, zz, yz, xz and xy. The elastic dipole is minus the formation energy's slope in the strain, with the atoms' chemical potentials fixed. The relaxation volume is that energy's slope in the pressure, where 1 Å³ is 6.24 meV/GPa. It's the crystal's change of volume at a fixed number of sites. An atom's listed neighbours are only its nearest, and may leave out bonds that are over about a tenth longer. A charged defect's values depend on where its electrons go, and have the Fermi level tied to the valence band's top unless they name the conduction band. Where a strain splits either edge, dipoles and slopes take its mean, while the series takes the highest valence state and the lowest conduction one. Germanium's gap and conduction edge are taken at L, as in the real crystal, though a method can put Γ lower. Under biaxial strain the crystal is a film on the named plane with a free face, and under uniaxial stress a bar along the named direction with free sides, both by linear elasticity. Slopes are for the printed orientation under each equivalent plane or direction. The series takes at each sign the one that lowers the energy most, as if the defect could turn. Each charge is oriented and turned by itself, so the difference of two charges' printed slopes needn't be a level's.", "notes": ["In this host relaxation volumes, and the slopes that follow from them, depend on the supercell's size. In r²SCAN a larger supercell changed 9 of 13 tested states' relaxation volumes in this host by 12 to 36%.", "At the charge -2: In the search this pair lay above its separated parts at every Fermi level, so it isn't bound, and would last only while they can't move.", "At a biaxial strain of +1% in HSE06, the charge 0 may have changed its form, as an atom moved 0.54 Å.", "At a biaxial strain of +2% in HSE06, the charge 0 may have changed its form, as an atom moved 0.58 Å.", "At a uniaxial strain of +1% in HSE06, the charge 0 may have changed its form, as an atom moved 0.36 Å."], "host_crystal": {"space_group": "Fd-3m", "a_b_c_Å": {"HSE06": [5.686, 5.686, 5.686], "DD-r²SCAN": [5.667, 5.667, 5.667], "r²SCAN": [5.676, 5.676, 5.676]}, "volume_per_atom_Å3": {"HSE06": 22.98, "DD-r²SCAN": 22.75, "r²SCAN": 22.86}, "bulk_modulus_GPa": {"HSE06": 72, "DD-r²SCAN": 74, "r²SCAN": 72}, "elastic_constants_in_HSE06_GPa": {"C11": 128, "C12": 44, "C44": 68}, "band_gap_eV": {"HSE06": 0.74, "DD-r²SCAN": 0.67, "r²SCAN": 0.43}, "gap_under_pressure_meV_per_GPa": {"HSE06": 51.2, "DD-r²SCAN": 48.4, "r²SCAN": 46.5}, "dipole_to_add_per_unit_charge_for_the_conduction_band_in_HSE06_eV": [3.7, 3.7, 3.7, 0.0, 0.0, 0.0]}, "states": [{"charge": 0, "net_spin_μB": 0, "structure_in_HSE06": {"point_group_within_0.04_Å": "m", "in_words": "One F lies between the sites, with 1 Ge at 1.83 Å and 1 In at 2.14 Å. One In has 1 F at 2.14 Å and 3 Ge at 2.53 to 2.55 Å, and lies 0.70 Å from a site of Ge, which in the perfect crystal has 4 neighbours at a mean 2.46 Å. One Ge has 1 F at 1.83 Å and 3 Ge at 2.44 Å, and lies 0.63 Å from a site of Ge, which in the perfect crystal has 4 neighbours at a mean 2.46 Å.", "nearest_atoms_Å": ["Ge 1.13 0.94 1.13", "F -0.10 0.38 -0.10", "In -1.03 -1.31 -1.03", "Ge -0.63 2.09 2.36", "Ge 2.36 2.09 -0.63", "Ge 2.25 -0.93 2.25", "Ge 0.92 -2.45 -2.18", "Ge -2.18 -2.45 0.92", "Ge -2.24 0.58 -2.24"]}, "Bader_charges_and_volumes_in_HSE06": "F -0.81 e and 14.3 Å³; In +0.68 e and 22.5 Å³; Ge +0.48 e and 20.1 Å³", "elastic_dipole_eV": {"HSE06": [11.7, 12.1, 11.7, 2.5, 1.6, 2.5], "DD-r²SCAN": [11.7, 12.1, 11.7, 2.4, 1.4, 2.4], "r²SCAN": [11.5, 11.8, 11.5, 2.3, 1.4, 2.3]}, "relaxation_volume_Å3": {"HSE06": 26.2, "DD-r²SCAN": 25.7, "r²SCAN": 25.9}, "slopes_of_the_formation_energy": {"meV_per_%_of_biaxial_strain": {"(0 0 1), (1 0 0)": {"HSE06": -157, "DD-r²SCAN": -156, "r²SCAN": -153}, "(0 1 0)": {"HSE06": -149, "DD-r²SCAN": -150, "r²SCAN": -147}}, "meV_per_%_of_strain_under_uniaxial_stress": {"[1 1 0], [0 1 1]": {"HSE06": -102, "DD-r²SCAN": -101, "r²SCAN": -99}, "[1 -1 0], [0 1 -1]": {"HSE06": -51, "DD-r²SCAN": -52, "r²SCAN": -51}, "[1 0 -1]": {"HSE06": -57, "DD-r²SCAN": -59, "r²SCAN": -58}, "[1 0 1]": {"HSE06": -89, "DD-r²SCAN": -88, "r²SCAN": -86}}}}, {"charge": -2, "net_spin_μB": 0, "structure_in_HSE06": {"point_group_within_0.04_Å": "3m", "in_words": "One In has 1 F at 2.46 Å and 4 Ge at 2.57 to 2.60 Å, and lies on a site of Ge, which in the perfect crystal has 4 neighbours at a mean 2.46 Å. One F lies between the sites, with 3 Ge at 2.44 Å, 1 In at 2.46 Å and 3 Ge at 2.82 to 2.83 Å.", "nearest_atoms_Å": ["In -0.71 -0.71 0.71", "F 0.71 0.71 -0.71", "Ge 2.10 -0.75 -2.10", "Ge -0.75 2.10 -2.10", "Ge 2.10 2.10 0.75", "Ge 0.73 -2.27 -0.73", "Ge -2.27 0.73 -0.73", "Ge 0.73 0.73 2.27", "Ge -2.21 -2.21 2.21", "Ge 0.67 0.67 -3.53", "Ge 3.53 0.67 -0.67", "Ge 0.67 3.53 -0.67"]}, "Bader_charges_and_volumes_in_HSE06": "In +0.61 e and 22.0 Å³; F -0.87 e and 11.6 Å³", "elastic_dipole_eV": {"HSE06": [8.9, 8.9, 8.9, 0.5, 0.5, -0.5], "DD-r²SCAN": [8.9, 8.9, 8.9, 0.6, 0.6, -0.6], "r²SCAN": [8.7, 8.7, 8.7, 0.6, 0.6, -0.6]}, "relaxation_volume_Å3": {"HSE06": 19.7, "DD-r²SCAN": 19.4, "r²SCAN": 19.5}, "relaxation_volume_with_the_Fermi_level_at_the_conduction_band_Å3": {"HSE06": 3.3, "DD-r²SCAN": 3.9, "r²SCAN": 4.5}, "slopes_of_the_formation_energy": {"meV_per_%_of_biaxial_strain": {"(0 0 1), (0 1 0), (1 0 0)": {"HSE06": -116, "DD-r²SCAN": -117, "r²SCAN": -113}}, "meV_per_%_of_strain_under_uniaxial_stress": {"[1 1 0], [1 0 -1], [0 1 -1]": {"HSE06": -51, "DD-r²SCAN": -51, "r²SCAN": -49}, "[1 -1 0], [0 1 1], [1 0 1]": {"HSE06": -62, "DD-r²SCAN": -63, "r²SCAN": -62}}}}], "levels": [{"transition": "(0/-2)", "above_the_valence_band_eV": {"HSE06": 0.59, "DD-r²SCAN": 0.49, "r²SCAN": 0.36}, "growth_of_its_distance_from_the_valence_band_meV_per_GPa": {"HSE06": -20, "DD-r²SCAN": -20, "r²SCAN": -20}, "growth_of_its_distance_from_the_conduction_band_meV_per_GPa": {"HSE06": 72, "DD-r²SCAN": 68, "r²SCAN": 67}}], "agreement_of_the_methods": "Each of the defect's volumes and slopes has 3 methods. Of the 14 that aren't close to zero, they agree on every sign, and their range is a median 3% of the largest size. They agree on the order of the charges' volumes.", "series_in_HSE06": {"hydrostatic_pressure": {"volume_change_%": [-1.5, 0.0, 1.5], "pressure_GPa": [1.12, 0.0, -1.04], "band_gap_eV": [0.796, 0.74, 0.686], "charge_0": {"change_in_formation_energy_meV": [179, 0, -176], "mean_distance_from_F_to_its_1_nearest_Ge_Å": [1.827, 1.826, 1.825], "mean_distance_from_In_to_its_1_nearest_F_Å": [2.143, 2.144, 2.145]}, "charge_-2": {"change_in_formation_energy_meV": [133, 0, -130], "mean_distance_from_In_to_its_1_nearest_F_Å": [2.454, 2.458, 2.461], "mean_distance_from_F_to_its_3_nearest_Ge_Å": [2.432, 2.442, 2.452]}, "(0/-2)_above_the_valence_band_eV": [0.566, 0.589, 0.612]}, "biaxial_strain_on_(0 0 1)_unless_another_is_named": {"strain_%": [-2.0, -1.0, 0.0, 1.0, 2.0], "stress_GPa": [-3.05, -1.47, 0.0, 1.36, 2.62], "volume_change_per_unit_strain": 1.3, "band_gap_eV": [0.714, 0.735, 0.74, 0.598, 0.45], "rise_of_the_valence_top_beyond_its_mean_slope_meV": [102, 49, 0, 90, 178], "what_spin–orbit_coupling_would_add_to_that_rise_meV": [1, 1, 0, -35, -53], "charge_0": {"plane": ["(0 1 0)", "(0 1 0)", null, "(0 0 1)", "(0 0 1)"], "change_in_formation_energy_meV": [295, 148, 0, -164, -334], "mean_distance_from_F_to_its_1_nearest_Ge_Å": [1.824, 1.825, 1.826, 1.824, 1.826], "mean_distance_from_In_to_its_1_nearest_F_Å": [2.147, 2.145, 2.144, 2.146, 2.155]}, "charge_-2": {"change_in_formation_energy_meV": [28, 18, 0, -295, -583], "mean_distance_from_In_to_its_1_nearest_F_Å": [2.45, 2.454, 2.458, 2.461, 2.463], "mean_distance_from_F_to_its_3_nearest_Ge_Å": [2.425, 2.434, 2.442, 2.451, 2.461]}, "(0/-2)_above_the_valence_band_eV": [0.456, 0.524, 0.589, 0.523, 0.464], "notes": ["At +2%, (0/-2) lies in the conduction band, so the charge -2 isn't stable in the gap there, though the supercell holds it."]}, "uniaxial_stress_along_[1 1 0]_unless_another_is_named": {"strain_%": [-1.0, 0.0, 1.0], "stress_GPa": [-1.42, 0.0, 1.35], "volume_change_per_unit_strain": 0.64, "band_gap_eV": [0.639, 0.74, 0.615], "rise_of_the_valence_top_beyond_its_mean_slope_meV": [68, 0, 43], "what_spin–orbit_coupling_would_add_to_that_rise_meV": [-26, 0, -11], "charge_0": {"direction": ["[1 -1 0]", null, "[1 1 0]"], "change_in_formation_energy_meV": [51, 0, -108], "mean_distance_from_F_to_its_1_nearest_Ge_Å": [1.826, 1.826, 1.824], "mean_distance_from_In_to_its_1_nearest_F_Å": [2.145, 2.144, 2.147]}, "charge_-2": {"direction": ["[1 1 0]", null, "[1 -1 0]"], "change_in_formation_energy_meV": [-86, 0, -149], "mean_distance_from_In_to_its_1_nearest_F_Å": [2.447, 2.458, 2.449], "mean_distance_from_F_to_its_3_nearest_Ge_Å": [2.441, 2.442, 2.45]}, "(0/-2)_above_the_valence_band_eV": [0.52, 0.589, 0.568]}}, "run_times": ["HSE06 relaxation and search for lower states of the perfect supercell, in the DFT code (256 atoms): 115 s on one H200.", "HSE06 relaxation and search for lower states, in the DFT code, 2 runs (257 atoms): 136 to 140 s each on one H100.", "HSE06 relaxations and searches for lower states under strain of the perfect supercell, in the DFT code, 2 runs (256 atoms): 223 to 445 s each on one H100.", "HSE06 relaxations and searches for lower states under strain of the perfect supercell, in the DFT code, 3 runs (256 atoms): 217 to 415 s each on one H200.", "HSE06 relaxations and searches for lower states under strain, in the DFT code, 2 runs (257 atoms): 1,053 to 1,054 s each on one H100.", "DD-r²SCAN relaxation and search for lower states of the perfect supercell, in the DFT code (256 atoms): 132 s on one H200.", "DD-r²SCAN relaxation and search for lower states, in the DFT code, 2 runs (257 atoms): 156 to 167 s each on one H100.", "r²SCAN relaxation and search for lower states of the perfect supercell, in the DFT code (256 atoms): 295 s on 32 vCPUs (AMD EPYC).", "r²SCAN relaxation and search for lower states, in the DFT code, 2 runs (257 atoms): 716 to 791 s each on 32 vCPUs (AMD EPYC 9755, Intel Xeon 6975P-C)."]}